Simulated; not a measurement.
{"material": "P-3m1 HfS₂(0001) on C2/c Lu₂SiO₅(20-1)", "family": "junctions of semiconductors and insulators", "design": {"substrate": "Lu2SiO5", "film": "HfS2", "fit": 1}, "method": "One abrupt interface between two stoichiometric slabs in vacuum, at 0 K, with the film strained to the substrate. Indices are on the axes of each space group's standard setting. Each crystal was relaxed beforehand in r²SCAN+rVV10 in VASP. The learned potential PET-MAD ranked its faces and endings, and with D3 chose the arrangement, and but for magnetic metals and some other magnets set the film's thinning and inner displacements and each slab's far face, which DFT holds as they are. r²SCAN+rVV10 in our DFT code (PAW, 480 eV, dipole correction) relaxed up to 6 Å on each side of the interface, and the same atoms of each slab alone, for up to three pairs of endings. The values are those of the pair with the highest work of separation less the cost of its two cuts, which is the potential's less what the bare slabs gain in DFT. Band edges are those of the unstrained bulk crystals in HSE06, plus any spin–orbit shift from r²SCAN in VASP, lined up by the atoms' potentials in each slab's middle, and followed to the interface along any field there.", "check_against_measurements": {"summary": "The valence offsets were compared with published measurements on 103 pairs, whatever face was measured, and the conduction offsets on 40, many of them derived from measured gaps. They were 0.91 and 0.93 eV off (root mean square). Half of the valence offsets were within 0.38 eV, but 19 missed by over 1 eV, and the worst by 3.9 eV. Sorted afterwards, those with a face that is said to be made neutral by a partly filled plane, or with a warning of a field, did no better than predicting no change, and those with a gap of over 6 eV were about 1.2 eV off. The work and the dipole are unchecked. About a fifth of the library was added after this comparison: most of its magnets, ordered alloys and semimetals, every crystal of over 24 atoms, and those with Pr, Nd or a noble gas.", "properties": {"valence offset": {"bar": "missed, with a mean error in a change of 0.92 eV, against a bar of 0.35 and 1.76 for predicting no change", "least_change_taken_as_resolved": "0.95 eV"}, "conduction offset": {"bar": "missed, with a mean error in a change of 0.70 eV, against a bar of 0.35 and 1.42 for predicting no change", "least_change_taken_as_resolved": "0.95 eV"}}}, "known_limit": "Where our DFT code holds a lanthanide's 4f shell in the core, it uses pslibrary's PAW files with an added f projector. That projector was set by agreement with VASP, so a repeat in VASP isn't wholly independent.", "warnings": ["The 4f electrons of Lu are held in the core, as for a trivalent atom, by pslibrary's PAW files with an added f projector that was set by agreement with VASP.", "Only those faces of Lu₂SiO₅ that have small cells were tried, so it may have one of lower energy.", "Nothing tests how far the two crystals would react in time, or whether this interface could be grown. Other faces, endings or oxygen contents can give very different values."], "substrate": {"formula": "Lu2SiO5", "space_group": "C2/c", "lattice_lengths_A": [14.141, 6.564, 10.09], "face": "(20-1)", "cells_in_the_ending": 1, "outer_planes_before_relaxing": "O, LuO at 1.1 Å, LuSiO at 1.4 Å, O₂ at 1.6 Å", "on_the_relaxed_bare_face": "each element's outermost atom lies at a depth of 0.0 Å for O, 1.0 Å for Lu and 1.1 Å for Si", "hse06_gap_eV": 6.52, "r2scan_rvv10_gap_without_spin_orbit_coupling_eV": 5.37, "spin_orbit_coupling_included": true, "bare_ionisation_energy_eV": 7.61, "bare_electron_affinity_eV": 1.09}, "film": {"formula": "HfS2", "space_group": "P-3m1", "lattice_lengths_A": [3.63, 3.63, 5.885], "face": "(0001)", "cells_in_the_ending": 1, "outer_planes_before_relaxing": "S, Hf at 1.4 Å, S at 2.9 Å", "on_the_relaxed_bare_face": "each element's outermost atom lies at a depth of 0.0 Å for S and 1.4 Å for Hf", "note": "The lattice lengths are the unstrained crystal's, and the bare levels the strained film's.", "hse06_gap_eV": 1.85, "r2scan_rvv10_gap_without_spin_orbit_coupling_eV": 1.33, "spin_orbit_coupling_included": true, "bare_ionisation_energy_eV": 6.82, "bare_electron_affinity_eV": 4.98}, "fit": "5 cells of HfS₂(0001) on 1 of Lu₂SiO₅(20-1), with [1-100] along [010], in 57.2 Å² and 156 atoms; the film is strained by +4.4% and −3.9% in the plane and +0.2% along its normal", "values": {"valence_offset_eV": 1.48, "conduction_offset_eV": -3.19, "work_of_separation_J_per_m2": 0.65, "shortest_distance_across_A": 2.06, "interface_dipole_eV": 0.7, "alignment": "straddling (type I), with the lower conduction edge in HfS₂ and the higher valence edge in HfS₂"}, "standard_errors": {}, "definitions": {"valence_offset_eV": "The film's valence edge less the substrate's.", "conduction_offset_eV": "The film's conduction edge less the substrate's.", "work_of_separation_J_per_m2": "The energy to part the interface into two relaxed slabs, with the film still strained.", "shortest_distance_across_A": "The shortest distance between an atom of the substrate and one of the film.", "interface_dipole_eV": "How far joining raises the film's levels against the substrate's, from where a common vacuum level puts them."}, "search": ["the learned potential PET-MAD, with D3's dispersion, relaxed 32 placings, and has a work of separation of 0.69 J/m² for this one", "Lu₂SiO₅ ends, before relaxing and in one cell of its face, in O, LuO at 1.1 Å, LuSiO at 1.4 Å, O₂ at 1.6 Å", "HfS₂ ends, before relaxing and in one cell of its face, in S, Hf at 1.4 Å, S at 2.9 Å"], "other_endings": [], "bonding": "shortest distance across 2.06 Å (Hf–O, the film's atom first); contacts within 1.17 times their covalent radii and 0.7 Å of both atoms' shortest: Hf–O 1.7 per nm² at 2.06 Å, S–Lu 5.2 per nm² at 2.83–3.35 Å", "structure": {"cell_A": [[6.564, 0.0, 0.0], [-3.282, 8.717, 0.0], [0.0, 0.0, 56.0]], "symbols": "O O Lu O Si Lu O O O O Lu Si O Lu O O O O Lu O Si Lu O O O O Lu Si O Lu O O O O Lu O Si Lu O O O O Lu Si O Lu O O O O Lu O Si Lu O O O O Lu Si O Lu O O O O Lu O Si Lu O O O O Lu Si O Lu O O O O Lu O Si Lu O O O O Lu Si O Lu O O S Hf S S Hf S S Hf S S Hf S S Hf S S Hf S S Hf S S Hf S S Hf S S Hf S S Hf S S Hf S S Hf S S Hf S S Hf S S Hf S S Hf S S Hf S S Hf S S Hf S", "substrate_atoms": 96, "positions_from_the_learned_potential_A": [[3.0, 0.6, 6.74], [0.32, 5.48, 7.3], [-1.73, 4.91, 7.7], [-1.77, 7.11, 7.72], [2.69, 1.71, 7.84], [0.31, 7.59, 7.92], [3.69, 3.02, 7.66], [2.41, 8.33, 8.19], [3.31, 0.99, 9.23], [3.08, 5.72, 8.75], [5.48, 1.73, 8.75], [3.55, 7.3, 8.74], [1.18, 2.22, 8.26], [1.33, 4.48, 8.86], [-0.8, 3.9, 9.27], [0.72, 6.45, 9.87], [-2.45, 7.8, 10.18], [5.95, 1.6, 10.76], [1.68, 1.03, 10.95], [1.41, 3.58, 11.09], [0.56, 6.83, 11.43], [-0.79, 3.77, 11.42], [-0.06, 8.3, 11.68], [3.78, 4.67, 11.55], [-0.43, 5.78, 12.17], [3.25, 2.14, 12.09], [-2.46, 6.75, 12.15], [2.67, 3.66, 12.15], [1.92, 6.9, 12.35], [4.96, 0.75, 12.5], [0.64, 0.2, 12.71], [-0.98, 2.74, 13.32], [2.3, 4.1, 13.66], [3.93, 6.64, 14.27], [1.68, 6.09, 14.48], [1.92, 8.66, 14.63], [-0.61, 3.18, 14.82], [0.82, 0.08, 14.83], [-0.04, 4.7, 14.95], [2.81, 1.01, 14.97], [0.47, 2.16, 15.48], [0.04, 7.19, 15.49], [2.46, 3.09, 15.62], [0.61, 8.71, 15.62], [4.65, 3.23, 15.81], [-1.68, 5.8, 15.96], [2.64, 5.25, 16.18], [-2.3, 7.79, 16.78], [4.26, 0.43, 17.13], [2.64, 2.98, 17.73], [4.88, 2.42, 17.95], [4.65, 4.99, 18.1], [-2.67, 8.23, 18.29], [2.46, 5.13, 18.3], [0.04, 1.03, 18.42], [0.47, 6.07, 18.43], [2.81, 7.21, 18.94], [-0.04, 3.53, 18.96], [0.82, 8.14, 19.08], [-0.61, 5.04, 19.09], [-1.36, 8.29, 19.28], [1.68, 2.14, 19.43], [3.93, 1.58, 19.64], [2.3, 4.13, 20.25], [-0.98, 5.48, 20.59], [0.64, 8.03, 21.2], [-1.6, 7.47, 21.42], [1.92, 1.32, 21.56], [2.67, 4.56, 21.77], [4.13, 1.45, 21.77], [3.25, 6.08, 21.87], [-0.43, 2.45, 21.79], [3.76, 3.54, 22.39], [3.21, 8.65, 22.23], [-0.81, 4.45, 22.54], [0.58, 1.39, 22.5], [1.4, 4.65, 22.82], [1.66, 7.21, 22.97], [-0.64, 6.63, 23.15], [4.11, 0.42, 23.7], [0.81, 1.77, 24.04], [-0.79, 4.35, 24.69], [1.44, 3.79, 25.05], [1.11, 6.19, 25.53], [3.63, 0.87, 25.18], [-1.09, 6.47, 25.16], [3.12, 2.42, 25.27], [3.33, 7.37, 24.76], [-0.79, 8.55, 25.72], [3.4, 5.06, 25.95], [0.47, 0.71, 26.0], [2.64, 6.5, 25.97], [4.94, 0.99, 26.12], [4.85, 3.28, 26.33], [0.35, 2.77, 26.5], [3.12, 7.4, 27.25], [1.97, 2.25, 49.26], [3.1, 0.5, 47.83], [0.95, 0.5, 46.4], [2.1, 2.25, 43.4], [3.22, 0.51, 41.97], [1.07, 0.51, 40.53], [2.1, 2.25, 37.5], [3.22, 0.51, 36.07], [1.07, 0.51, 34.64], [2.23, 2.26, 31.74], [3.35, 0.47, 30.35], [1.31, 0.72, 28.73], [1.97, 5.73, 49.26], [3.1, 3.99, 47.83], [0.95, 3.99, 46.4], [2.1, 5.74, 43.4], [3.22, 3.99, 41.97], [1.07, 3.99, 40.53], [2.1, 5.74, 37.5], [3.22, 3.99, 36.07], [1.07, 3.99, 34.64], [2.37, 5.97, 31.46], [3.35, 4.02, 30.35], [1.27, 4.03, 28.91], [-1.31, 3.99, 49.26], [-0.18, 2.24, 47.83], [4.23, 2.25, 46.4], [-1.18, 3.99, 43.4], [-0.06, 2.25, 41.97], [4.36, 2.25, 40.53], [-1.18, 3.99, 37.5], [-0.06, 2.25, 36.07], [4.36, 2.25, 34.64], [-1.04, 3.99, 31.77], [0.1, 2.28, 30.33], [4.49, 2.26, 28.89], [5.25, 0.5, 49.26], [3.1, 7.47, 47.83], [0.95, 7.48, 46.4], [5.38, 0.51, 43.4], [3.22, 7.48, 41.97], [1.07, 7.48, 40.53], [5.38, 0.51, 37.5], [3.22, 7.48, 36.07], [1.07, 7.48, 34.64], [5.61, 0.34, 31.4], [3.23, 7.45, 29.39], [0.8, 7.48, 28.71], [-1.31, 7.48, 49.26], [-0.18, 5.73, 47.83], [4.23, 5.73, 46.4], [-1.18, 7.48, 43.4], [-0.06, 5.74, 41.97], [4.36, 5.74, 40.53], [-1.18, 7.48, 37.5], [-0.06, 5.74, 36.07], [4.36, 5.74, 34.64], [-1.24, 7.49, 31.51], [0.11, 5.75, 30.39], [-1.87, 5.49, 28.72]], "relaxed_positions_A": [[3.0, 0.6, 6.74], [0.32, 5.48, 7.3], [-1.73, 4.91, 7.7], [-1.77, 7.11, 7.72], [2.69, 1.71, 7.84], [0.31, 7.59, 7.92], [3.69, 3.02, 7.66], [2.41, 8.33, 8.19], [3.31, 0.99, 9.23], [3.08, 5.72, 8.75], [5.48, 1.73, 8.75], [3.55, 7.3, 8.74], [1.18, 2.22, 8.26], [1.33, 4.48, 8.86], [-0.8, 3.9, 9.27], [0.72, 6.45, 9.87], [-2.45, 7.8, 10.18], [5.95, 1.6, 10.76], [1.68, 1.03, 10.95], [1.41, 3.58, 11.09], [0.56, 6.83, 11.43], [-0.79, 3.77, 11.42], [-0.06, 8.3, 11.68], [3.78, 4.67, 11.55], [-0.43, 5.78, 12.17], [3.25, 2.14, 12.09], [-2.46, 6.75, 12.15], [2.67, 3.66, 12.15], [1.92, 6.9, 12.35], [4.96, 0.75, 12.5], [0.64, 0.2, 12.71], [-0.98, 2.74, 13.32], [2.3, 4.1, 13.66], [3.93, 6.64, 14.27], [1.68, 6.09, 14.48], [1.92, 8.66, 14.63], [-0.61, 3.18, 14.82], [0.82, 0.08, 14.83], [-0.04, 4.7, 14.95], [2.81, 1.01, 14.97], [0.47, 2.16, 15.48], [0.04, 7.19, 15.49], [2.46, 3.09, 15.62], [0.61, 8.71, 15.62], [4.65, 3.23, 15.81], [-1.68, 5.8, 15.96], [2.64, 5.25, 16.18], [-2.3, 7.79, 16.78], [4.26, 0.43, 17.13], [2.64, 2.98, 17.73], [4.88, 2.42, 17.95], [4.65, 4.99, 18.1], [-2.67, 8.23, 18.29], [2.46, 5.13, 18.3], [0.04, 1.03, 18.42], [0.47, 6.07, 18.43], [2.81, 7.21, 18.94], [-0.04, 3.53, 18.96], [0.82, 8.14, 19.08], [-0.61, 5.04, 19.09], [-1.36, 8.29, 19.28], [1.68, 2.14, 19.43], [3.93, 1.58, 19.64], [2.3, 4.13, 20.25], [-0.98, 5.48, 20.59], [0.64, 8.03, 21.2], [-1.6, 7.47, 21.42], [1.92, 1.32, 21.56], [2.67, 4.56, 21.77], [4.12, 1.45, 21.74], [3.26, 6.07, 21.89], [-0.45, 2.44, 21.8], [3.77, 3.53, 22.37], [3.22, 8.63, 22.24], [-0.81, 4.45, 22.5], [0.57, 1.39, 22.48], [1.38, 4.63, 22.81], [1.65, 7.21, 22.93], [-0.62, 6.62, 23.11], [4.1, 0.42, 23.67], [0.81, 1.77, 24.03], [-0.78, 4.36, 24.65], [1.42, 3.78, 24.99], [1.12, 6.18, 25.44], [3.62, 0.86, 25.15], [-1.08, 6.47, 25.08], [3.1, 2.41, 25.26], [3.35, 7.39, 24.74], [-0.8, 8.54, 25.69], [3.4, 5.04, 25.91], [0.47, 0.73, 25.94], [2.64, 6.49, 25.92], [4.95, 1.01, 26.07], [4.85, 3.27, 26.24], [0.34, 2.78, 26.44], [3.06, 7.38, 27.23], [1.97, 2.26, 49.26], [3.1, 0.51, 47.83], [0.95, 0.52, 46.4], [2.1, 2.27, 43.4], [3.22, 0.52, 41.97], [1.07, 0.52, 40.54], [2.1, 2.27, 37.5], [3.22, 0.52, 36.07], [1.07, 0.52, 34.64], [2.21, 2.28, 31.72], [3.35, 0.49, 30.34], [1.29, 0.73, 28.69], [1.97, 5.75, 49.26], [3.1, 4.0, 47.83], [0.95, 4.01, 46.4], [2.1, 5.75, 43.4], [3.22, 4.01, 41.97], [1.07, 4.01, 40.54], [2.1, 5.75, 37.5], [3.22, 4.01, 36.07], [1.07, 4.01, 34.64], [2.37, 5.99, 31.45], [3.33, 4.04, 30.33], [1.24, 4.06, 28.9], [-1.31, 4.01, 49.26], [-0.18, 2.26, 47.83], [4.23, 2.26, 46.4], [-1.18, 4.01, 43.4], [-0.06, 2.26, 41.97], [4.35, 2.26, 40.54], [-1.18, 4.01, 37.5], [-0.06, 2.26, 36.07], [4.35, 2.26, 34.64], [-1.06, 3.98, 31.75], [0.07, 2.29, 30.29], [4.47, 2.28, 28.86], [5.25, 0.52, 49.26], [3.1, 7.49, 47.83], [0.95, 7.49, 46.4], [5.38, 0.52, 43.4], [3.22, 7.49, 41.97], [1.07, 7.49, 40.54], [5.38, 0.52, 37.5], [3.22, 7.49, 36.07], [1.07, 7.49, 34.64], [5.6, 0.36, 31.39], [3.2, 7.46, 29.29], [0.74, 7.49, 28.69], [-1.31, 7.49, 49.26], [-0.18, 5.74, 47.83], [4.23, 5.75, 46.4], [-1.18, 7.5, 43.4], [-0.06, 5.75, 41.97], [4.35, 5.75, 40.54], [-1.18, 7.5, 37.5], [-0.06, 5.75, 36.07], [4.35, 5.75, 34.64], [-1.19, 7.51, 31.57], [0.09, 5.78, 30.41], [-1.89, 5.5, 28.72]], "largest_force_eV_per_A": 0.05}, "run_times": ["structure search with the learned potential PET-MAD and D3 (156 atoms): 523 s on 16 vCPUs (AMD EPYC).", "r²SCAN+rVV10 potentials and edges of a bulk crystal in our DFT code (32 atoms): 26 s on 16 vCPUs (AMD EPYC).", "HSE06 band edges of a bulk crystal in our DFT code (32 atoms): 62 s on 60 vCPUs (AMD EPYC).", "r²SCAN+rVV10 potentials and edges of a bulk crystal in our DFT code (3 atoms): 5 s on 16 vCPUs (AMD EPYC).", "HSE06 band edges of a bulk crystal in our DFT code (3 atoms): 8 s on 16 vCPUs (AMD EPYC).", "r²SCAN+rVV10 relaxation of a slab in our DFT code, 3 runs (96 to 156 atoms): 536 to 5,533 s each on 16 vCPUs (AMD EPYC, Intel Xeon).", "r²SCAN+rVV10 single point of a slab in our DFT code, 2 runs (96 to 156 atoms): 242 to 1,373 s each on 16 vCPUs (AMD EPYC).", "r²SCAN+rVV10 relaxation of a slab in our DFT code (60 atoms): 58 s on 16 vCPUs (Intel Xeon).", "r²SCAN+rVV10 single point of a slab in our DFT code (60 atoms): 75 s on 16 vCPUs (AMD EPYC)."]}